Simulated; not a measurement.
{"property": "binding of a point defect to a dislocation", "host": "Al", "host_structure": "fcc", "dislocation": "1/2⟨110⟩ 60° dislocation", "burgers_vector": "1/2⟨110⟩, 2.84 Å long", "line": "⟨110⟩", "glide_plane": "{111}", "defect": "Ta in place of Al", "series": ["Substitutes for Al, and its vacancy, at the 1/2⟨110⟩ 60° dislocation in Al, by defect", "Ta in place of Al at the dislocations of Al, by dislocation", "Substitutional Ta at the 1/2⟨110⟩ 60° dislocation in fcc elements, by host"], "definition": "The defect's energy in the perfect crystal less that at its best place found at the core, each over the same cell without it, so that a positive value means attraction. The defect is defined by the atoms added and removed, and may take any shape.", "cell": "A periodic cell of 630 atoms, 8.5 Å long along the line, has two straight dislocations of opposite sign. Each lies 24 Å from the nearest other, and the cell was strained to cancel its mean normal stresses across the line, which leaves shear stresses of up to 0.4 GPa. Like dislocations repeat every 43 Å on a glide plane, which makes a split or spread core narrower than a lone one. One dislocation takes the defect.", "method": "Plane-wave PAW DFT in our DFT code, at 0 K, with no vibrations or spin–orbit coupling. Every run has a cutoff of 330 eV (the middle of its fade, and below the program's default for many elements) and Gaussian smearing of 0.25 eV. PBEsol relaxed the structures, at its own lattice. The values in r²SCAN and RPBE are single points on those, scaled to each one's own volume. Each supercell's energy follows our DFT code's search for lower electronic states, magnetic ones included. The reference is a perfect supercell of 243 atoms with the same length along the line. Forces are under 0.02 eV/Å, with the atoms over 11 Å across the line from the defect held, on a 1×1×2 k-mesh that is shifted by a quarter step. Half-shifted meshes of 2×2×7 and 3×3×7 in the two cells, run from the same moments with no new search, change PBEsol's binding by +0.03 eV, which is added to each method's value. They also decide between places within 0.08 eV.", "search": "At the core the learned potential PET-MAD made 39 relaxations, from unlike sites and from random leaps. DFT relaxed 6 structures: the lowest of those and some sites picked for their strain or bonding. The perfect crystal was searched likewise, with 1 in DFT.", "known_errors": "This kind of calculation narrowly missed its check against measurements. r²SCAN gave 9 of 13 bindings within a factor of 1.5 (median error 18%), while H in Al, N in Fe, O in Ta and Ag in Al were 36 to 70% too weak. Differences between like cases had 13 of 16 signs right, but a median error of 53%, where 50% was allowed. That covers only the hosts Al, Fe, Ni, Cu, Ag, Ta and W. In a test with embedded-atom potentials, this cell bound a vacancy 15% more strongly in Al and 26% more strongly in Cu than a cell over twice as wide. In 5 DFT repeats, a line at least half as long again changed the binding by 0.015 eV (3%) on average. In 11 random cases, a search twice as wide and from another seed changed none by over 0.03 eV (3%). On nine bindings in Al, Cu, Mo and W, eight of them in smaller cells, r²SCAN in VASP differed by 0.012 eV (2%) on average, and by at most 0.035 eV (9%). On 27 in Al, Nb and Ta it differed by 0.029 eV (4%) on average, and most for Fe, whose moments differed too: by 0.12 eV (14%) in Ta, and by 0.23 eV in Nb, where our DFT code found no binding. In 58 tests of r²SCAN, PBEsol and RPBE on small cells, these settings gave forces within 0.5% of those at 600 eV with the default cores.", "doubts": ["Some of these results are doubtful; see the notes after them."], "binding_energy_eV": {"PBEsol": -0.01, "r²SCAN": -0.01, "RPBE": -0.01}, "agreement": "At least one is within 0.03 eV of zero, so the sign is unsure. They span 0.00 eV, or 0% of their mean size.", "by_place": {"about": "PBEsol's binding at each unlike place that it relaxed, on the relaxations' mesh, plus the finer meshes' change of the best place's binding. So the other rows can be 0.1 eV off.", "columns": ["x from the core's middle (Å)", "y", "the clean site's volume (% over the crystal's)", "nearest atoms", "binding (eV)"], "rows": [[-0.4, -0.9, -1.8, "12 Al at 2.71–2.98 Å", -0.01], [6.2, -12.6, -0.1, "12 Al at 2.79–2.82 Å", 0.03, "between the dislocations"], [2.0, -0.9, -1.1, "12 Al at 2.72–2.92 Å", -0.02], [-1.8, -3.4, -2.6, "12 Al at 2.74–2.84 Å", -0.04], [-2.7, -0.9, -2.3, "12 Al at 2.71–3.16 Å", -0.09], [-2.6, 1.3, 8.2, "13 Al at 2.73–3.15 Å", -0.16]]}, "structures_in_PBEsol": {"about": "Of the main states. Atoms are given in Å from the guest, with z along the line, and at the core y normal to {111}. The crystal's nearest neighbours are 2.84 Å apart. A Löwdin charge depends on its basis, and suits only a comparison of the two places.", "clean_core": {"atoms_unlike_the_crystal's_by_common_neighbour_analysis_in_2.84_ang_of_line": {"hcp": 4, "other": 4}}, "at_the_core": {"ang_from_the_core's_middle": 1.0, "side": "the extra half-plane's (compressed)", "clean_site's_Voronoi_volume_percent_over_the_crystal's": -1.8, "nearest_atoms": "12 Al at 2.71–2.98 Å", "ang_off_its_site": 0.1, "host_atoms_that_moved_over_0.3_bonds": 0, "Lowdin_charge_e": 0.02, "moment_added_to_the_cell_muB": 0.0, "atoms": ["Ta 0.00 0.00 0.00", "Al -2.31 -0.11 -1.42", "Al 2.38 -0.05 1.32", "Al -2.30 -0.12 1.46", "Al 0.61 2.30 -1.34", "Al 2.36 -0.01 -1.46", "Al 0.02 -0.10 2.79", "Al 0.01 -0.05 -2.81", "Al 0.60 2.28 1.54", "Al 0.84 -2.38 1.29", "Al -1.53 -2.39 -0.06", "Al 0.83 -2.36 -1.50", "Al -1.96 2.24 0.10", "Al 3.29 2.33 0.23", "Al -1.54 -2.49 2.79", "Al 3.26 -2.44 -0.20", "Al -1.54 -2.48 -2.92", "Al -2.22 2.29 -2.77"]}, "in_the_perfect_crystal": {"nearest_atoms": "12 Al at 2.80–2.81 Å", "ang_off_its_site": 0.0, "host_atoms_that_moved_over_0.3_bonds": 0, "Lowdin_charge_e": 0.02, "moment_added_to_the_cell_muB": 0.0, "atoms": ["Ta 0.00 0.00 0.00", "Al 0.00 0.00 -2.80", "Al 0.00 0.00 2.81", "Al -1.62 -2.29 0.00", "Al 1.62 2.29 0.00", "Al 2.43 0.01 -1.41", "Al 0.80 -2.29 -1.41", "Al -2.43 -0.01 1.41", "Al -0.80 2.29 1.41", "Al -0.80 2.29 -1.42", "Al 0.80 -2.29 1.42", "Al -2.43 -0.01 -1.41", "Al 2.43 0.01 1.41", "Al -3.31 2.34 0.00", "Al 3.31 -2.34 0.00", "Al 1.66 2.35 -2.86", "Al -1.66 -2.35 2.86", "Al -1.66 -2.35 -2.86", "Al 1.66 2.35 2.86"]}}, "notes_on_the_results": {"doubts": ["The defect is hardly bound or is repelled, so the value is only that of the best place tried, 1 Å from the core's middle, and would tend to zero farther out."]}, "run_times": ["PBEsol relaxation of the host alone in the dipole's cell, with a search for lower electronic states, in our DFT code (630 atoms): 513 s on 32 vCPUs (AMD EPYC).", "a search of a defect's sites and shapes, with the learned potential PET-MAD, 2 runs (243 to 630 atoms): 75 to 151 s each on 16 vCPUs (AMD EPYC).", "PBEsol relaxation of the defect in the dipole's cell, with a search for lower electronic states, in our DFT code, 6 runs (630 atoms): 886 to 2,983 s each on 32 vCPUs (AMD EPYC, Intel Xeon).", "PBEsol single point of the host alone in the dipole's cell, on a finer mesh, in our DFT code (630 atoms): 22 s on one H100.", "PBEsol single point of the defect in the dipole's cell, on a finer mesh, in our DFT code, 3 runs (630 atoms): 26 s each on one H100.", "r²SCAN single point of the defect in the dipole's cell, with a search for lower electronic states, in our DFT code (630 atoms): 46 s on one H100.", "r²SCAN single point of the host alone in the dipole's cell, with a search for lower electronic states, in our DFT code (630 atoms): 591 s on 32 vCPUs (AMD EPYC).", "RPBE single point of the defect in the dipole's cell, with a search for lower electronic states, in our DFT code (630 atoms): 33 s on one H100.", "RPBE single point of the host alone in the dipole's cell, with a search for lower electronic states, in our DFT code (630 atoms): 409 s on 32 vCPUs (AMD EPYC).", "PBEsol relaxation of the host alone in the perfect supercell, with a search for lower electronic states, in our DFT code (243 atoms): 136 s on 8 vCPUs (AMD EPYC).", "PBEsol relaxation of the defect in the perfect supercell, with a search for lower electronic states, in our DFT code (243 atoms): 571 s on 8 vCPUs (Intel Xeon).", "PBEsol single point of the host alone in the perfect supercell, on a finer mesh, in our DFT code (243 atoms): 67 s on 32 vCPUs (AMD EPYC).", "PBEsol single point of the defect in the perfect supercell, on a finer mesh, in our DFT code (243 atoms): 341 s on 32 vCPUs (Intel Xeon).", "r²SCAN single point of the defect in the perfect supercell, with a search for lower electronic states, in our DFT code (243 atoms): 384 s on 8 vCPUs (AMD EPYC).", "r²SCAN single point of the host alone in the perfect supercell, with a search for lower electronic states, in our DFT code (243 atoms): 176 s on 8 vCPUs (AMD EPYC).", "RPBE single point of the defect in the perfect supercell, with a search for lower electronic states, in our DFT code (243 atoms): 286 s on 8 vCPUs (AMD EPYC).", "RPBE single point of the host alone in the perfect supercell, with a search for lower electronic states, in our DFT code (243 atoms): 156 s on 8 vCPUs (AMD EPYC)."]}